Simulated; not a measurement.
{"series": "O replaced by 2 F, on a rearranged form of bare monoclinic HfO₂(001)", "what_changes": "the coverage", "about": "These values are gathered from the members' own records, and the series may have further members that aren't given here. A pair of members is compared in the methods that have both. The methods disagree on it if two put it in opposite orders, each by more than any stated margin, and it's otherwise too close to tell if one is within that margin. Signs are counted likewise. A percentage is null where the mean size is within the margin. Agreement between methods doesn't show that they're right.", "quantities": [{"quantity": "the mean energy of O(surface) + 2 HF(g) → 2 F(surface) + H₂O(g), in eV", "methods_and_checks": ["r²SCAN+rVV10, on the lowest structures that a search on learned potentials and DFT's relaxations found. A mean or a change counts from the starting surface. RPBE, rev-vdW-DF2 and HSE06 are single points on the r²SCAN+rVV10 structures and lattice, and of those only rev-vdW-DF2 has dispersion. The cell keeps the untreated lattice, so a modified layer can be strained. Energies have no zero-point, thermal or spin–orbit terms, and none is a barrier. These values haven't been checked against measurements. The starting surface is a rearranged form, which a search with nothing added found below the surface as it was first made."], "members": [{"member": "0.9 per nm², or 1/4 for each (1×1) cell of the unreconstructed face", "note": "Back bonds broken in the cell, besides those of the atoms that were exchanged: 1. Added atoms that lie beneath a neighbour: 0. New bonds among the surface's own atoms: 1 Hf–O.", "r²SCAN+rVV10": -3.12, "RPBE": -2.5, "rev-vdW-DF2": -2.86, "HSE06": -2.77}, {"member": "2.8 per nm², or 3/4 for each (1×1) cell of the unreconstructed face", "note": "The added atoms lie on the surface, and break none of its back bonds.", "r²SCAN+rVV10": -2.89, "RPBE": -2.13, "rev-vdW-DF2": -2.56, "HSE06": -2.56}, {"member": "5.7 per nm², or 3/2 for each (1×1) cell of the unreconstructed face", "note": "The added atoms lie on the surface, and break none of its back bonds.", "r²SCAN+rVV10": -2.5, "RPBE": -1.77, "rev-vdW-DF2": -2.18, "HSE06": -2.18}, {"member": "8.5 per nm², or 9/4 for each (1×1) cell of the unreconstructed face", "note": "Back bonds broken in the cell, besides those of the atoms that were exchanged: 1. Added atoms that lie beneath a neighbour: 2.", "r²SCAN+rVV10": -2.17, "RPBE": -1.48, "rev-vdW-DF2": -1.87, "HSE06": -1.85}, {"member": "11.4 per nm², or 3 for each (1×1) cell of the unreconstructed face", "note": "Back bonds broken in the cell, besides those of the atoms that were exchanged: 12. Added atoms that lie beneath a neighbour: 4. Atoms other than H, N, O, S and halogens that lie over 1.2 Å from the starting places that they best match: 8 Hf (up to 2.3 Å). With so many moved, another matching of the atoms could give far fewer broken and new bonds. New bonds among the surface's own atoms: 8 Hf–O.", "r²SCAN+rVV10": -2.03, "RPBE": -1.28, "rev-vdW-DF2": -1.71, "HSE06": -1.69}], "agreement": {"margin": 0.03, "all methods": {"on_each_member's_sign": {"agree": 5, "disagree": 0}, "on_each_pair's_order": {"agree": 10, "disagree": 0}}, "RPBE against r²SCAN+rVV10": {"on_each_member's_sign": {"agree": 5, "disagree": 0}, "on_each_pair's_order": {"agree": 10, "disagree": 0}, "mean_difference": 0.71, "mean_absolute_difference_as_percent_of_the_mean_size": 27.9, "mean_absolute_difference_in_changes_between_members_as_percent_of_their_mean_size": 11.7}, "rev-vdW-DF2 against r²SCAN+rVV10": {"on_each_member's_sign": {"agree": 5, "disagree": 0}, "on_each_pair's_order": {"agree": 10, "disagree": 0}, "mean_difference": 0.306, "mean_absolute_difference_as_percent_of_the_mean_size": 12.0, "mean_absolute_difference_in_changes_between_members_as_percent_of_their_mean_size": 5.5}, "HSE06 against r²SCAN+rVV10": {"on_each_member's_sign": {"agree": 5, "disagree": 0}, "on_each_pair's_order": {"agree": 10, "disagree": 0}, "mean_difference": 0.332, "mean_absolute_difference_as_percent_of_the_mean_size": 13.1, "mean_absolute_difference_in_changes_between_members_as_percent_of_their_mean_size": 2.8}}}, {"quantity": "the rise of the vacuum level over the slab's inside, in eV", "methods_and_checks": [{"for": ["0.9 per nm², or 1/4 for each (1×1) cell of the unreconstructed face", "8.5 per nm², or 9/4 for each (1×1) cell of the unreconstructed face", "11.4 per nm², or 3 for each (1×1) cell of the unreconstructed face"], "about": "r²SCAN+rVV10, on the lowest structures that a search on learned potentials and DFT's relaxations found. A mean or a change counts from the starting surface. RPBE, rev-vdW-DF2 and HSE06 are single points on the r²SCAN+rVV10 structures and lattice, and of those only rev-vdW-DF2 has dispersion. The cell keeps the untreated lattice, so a modified layer can be strained. Energies have no zero-point, thermal or spin–orbit terms, and none is a barrier. These values haven't been checked against measurements. The starting surface is a rearranged form, which a search with nothing added found below the surface as it was first made. A rebuilt layer's shift of levels depends on the structure that its search ended in, which all the methods share. In 76 such layers a second search moved it by a mean 22% (0.24 eV) in r²SCAN+rVV10, and by up to 2 eV, with a change of sign. It moved 78 plain overlayers' shifts by a mean 4%, and seven of those by 0.05 to 0.5 eV."}, {"for": ["2.8 per nm², or 3/4 for each (1×1) cell of the unreconstructed face", "5.7 per nm², or 3/2 for each (1×1) cell of the unreconstructed face"], "about": "r²SCAN+rVV10, on the lowest structures that a search on learned potentials and DFT's relaxations found. A mean or a change counts from the starting surface. RPBE, rev-vdW-DF2 and HSE06 are single points on the r²SCAN+rVV10 structures and lattice, and of those only rev-vdW-DF2 has dispersion. The cell keeps the untreated lattice, so a modified layer can be strained. Energies have no zero-point, thermal or spin–orbit terms, and none is a barrier. These values haven't been checked against measurements. The starting surface is a rearranged form, which a search with nothing added found below the surface as it was first made."}], "members": [{"member": "0.9 per nm², or 1/4 for each (1×1) cell of the unreconstructed face", "r²SCAN+rVV10": -0.08, "RPBE": -0.07, "rev-vdW-DF2": -0.07, "HSE06": -0.08}, {"member": "2.8 per nm², or 3/4 for each (1×1) cell of the unreconstructed face", "r²SCAN+rVV10": -0.03, "RPBE": -0.02, "rev-vdW-DF2": -0.02, "HSE06": -0.03}, {"member": "5.7 per nm², or 3/2 for each (1×1) cell of the unreconstructed face", "r²SCAN+rVV10": 0.69, "RPBE": 0.68, "rev-vdW-DF2": 0.65, "HSE06": 0.75}, {"member": "8.5 per nm², or 9/4 for each (1×1) cell of the unreconstructed face", "r²SCAN+rVV10": 1.28, "RPBE": 1.25, "rev-vdW-DF2": 1.21, "HSE06": 1.39}, {"member": "11.4 per nm², or 3 for each (1×1) cell of the unreconstructed face", "r²SCAN+rVV10": -0.47, "RPBE": -0.42, "rev-vdW-DF2": -0.44, "HSE06": -0.5}], "agreement": {"margin": 0.03, "all methods": {"on_each_member's_sign": {"agree": 4, "disagree": 0, "too_close_to_tell": 1}, "on_each_pair's_order": {"agree": 10, "disagree": 0}}, "RPBE against r²SCAN+rVV10": {"on_each_member's_sign": {"agree": 4, "disagree": 0, "too_close_to_tell": 1}, "on_each_pair's_order": {"agree": 10, "disagree": 0}, "mean_difference": 0.006, "mean_absolute_difference_as_percent_of_the_mean_size": 4.3, "mean_absolute_difference_in_changes_between_members_as_percent_of_their_mean_size": 4.2}, "rev-vdW-DF2 against r²SCAN+rVV10": {"on_each_member's_sign": {"agree": 4, "disagree": 0, "too_close_to_tell": 1}, "on_each_pair's_order": {"agree": 10, "disagree": 0}, "mean_difference": -0.012, "mean_absolute_difference_as_percent_of_the_mean_size": 6.3, "mean_absolute_difference_in_changes_between_members_as_percent_of_their_mean_size": 5.9}, "HSE06 against r²SCAN+rVV10": {"on_each_member's_sign": {"agree": 4, "disagree": 0, "too_close_to_tell": 1}, "on_each_pair's_order": {"agree": 10, "disagree": 0}, "mean_difference": 0.028, "mean_absolute_difference_as_percent_of_the_mean_size": 7.8, "mean_absolute_difference_in_changes_between_members_as_percent_of_their_mean_size": 8.0}}}, {"quantity": "the energy to take off HfF₄(g), in eV", "methods_and_checks": ["r²SCAN+rVV10. Each value is one local removal from the lowest structure that a search found, with ligands from within 5 Å. What stays behind was only relaxed, so a value is an upper bound, and can jump by several eV between members with the atom that was within reach and how well its hole heals. All the methods share those structures, so their agreement doesn't make such a jump a trend in etching. None has been checked against a measurement. RPBE, rev-vdW-DF2 and HSE06 are single points on the r²SCAN+rVV10 structures and lattice, and of those only rev-vdW-DF2 has dispersion. The cell keeps the untreated lattice, so a modified layer can be strained. Energies have no zero-point, thermal or spin–orbit terms, and none is a barrier."], "members": [{"member": "2.8 per nm², or 3/4 for each (1×1) cell of the unreconstructed face", "note": "Bonds cut: 4 Hf–O and 6 Hf–F. It had 2 of its 4 ligands, and took 2 from other atoms.", "r²SCAN+rVV10": 6.99, "RPBE": 3.85, "rev-vdW-DF2": 5.93, "HSE06": 5.67}, {"member": "5.7 per nm², or 3/2 for each (1×1) cell of the unreconstructed face", "note": "Bonds cut: 3 Hf–O and 3 Hf–F. It had 4 of its 4 ligands already.", "r²SCAN+rVV10": 4.99, "RPBE": 2.07, "rev-vdW-DF2": 4.05, "HSE06": 3.66}, {"member": "8.5 per nm², or 9/4 for each (1×1) cell of the unreconstructed face", "note": "Bonds cut: 1 Hf–O and 5 Hf–F. It had 4 of its 4 ligands already.", "r²SCAN+rVV10": 3.74, "RPBE": 0.46, "rev-vdW-DF2": 2.74, "HSE06": 2.2}, {"member": "11.4 per nm², or 3 for each (1×1) cell of the unreconstructed face", "note": "Bonds cut: 2 Hf–O and 5 Hf–F. It had 4 of its 4 ligands already.", "r²SCAN+rVV10": 6.56, "RPBE": 2.98, "rev-vdW-DF2": 5.37, "HSE06": 5.06}], "agreement": {"margin": 0.03, "all methods": {"on_each_member's_sign": {"agree": 4, "disagree": 0}, "on_each_pair's_order": {"agree": 6, "disagree": 0}}, "RPBE against r²SCAN+rVV10": {"on_each_member's_sign": {"agree": 4, "disagree": 0}, "on_each_pair's_order": {"agree": 6, "disagree": 0}, "mean_difference": -3.23, "mean_absolute_difference_as_percent_of_the_mean_size": 58.0, "mean_absolute_difference_in_changes_between_members_as_percent_of_their_mean_size": 18.7}, "rev-vdW-DF2 against r²SCAN+rVV10": {"on_each_member's_sign": {"agree": 4, "disagree": 0}, "on_each_pair's_order": {"agree": 6, "disagree": 0}, "mean_difference": -1.05, "mean_absolute_difference_as_percent_of_the_mean_size": 18.8, "mean_absolute_difference_in_changes_between_members_as_percent_of_their_mean_size": 7.2}, "HSE06 against r²SCAN+rVV10": {"on_each_member's_sign": {"agree": 4, "disagree": 0}, "on_each_pair's_order": {"agree": 6, "disagree": 0}, "mean_difference": -1.42, "mean_absolute_difference_as_percent_of_the_mean_size": 25.5, "mean_absolute_difference_in_changes_between_members_as_percent_of_their_mean_size": 7.3}}}]}